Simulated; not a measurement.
{"formula": "Ag9GaS6", "space_group": "P1", "property": "Seebeck coefficient against doping and temperature", "of": {"carriers": "electrons"}, "method": {"name": "Boltzmann equation at a constant relaxation time, on r²SCAN's bands with spin–orbit coupling", "program": "The DFT code and BoltzTraP2 26.3.1", "known_error": "In our tests on 18 doped crystals with gaps under 1 eV in r²SCAN, it missed 76 measured coefficients by 24 μV/K in the median, and nine in ten by under 100."}, "notes": ["BoltzTraP2 interpolated the bands from 356 k-points that symmetry leaves distinct, and misses further points near the edges by about 2 meV.", "The undoped values hang on the gap, and the coefficient above all on the assumption that electrons and holes have the same relaxation time. At 300 K they hold only for a perfect crystal, since a real one's defects can outnumber so few carriers.", "Each mass is that of one parabolic band with as many electrons and the same conductivity or Seebeck coefficient. Those are of the electrons alone, and count the undoped crystal's own among them.", "The values without an axis are for grains of all orientations side by side. In so low a symmetry the axes are the conductivity's principal ones, which are found anew at each doping and temperature.", "While one sign of carrier conducts, the coefficient depends on how the relaxation time changes with energy, and not on its length. The second set of values has scattering in proportion to the density of states, which in doped crystals missed measurements by more, nearly always falling short, and sometimes had the wrong sign.", "The highest power factor is sought among the dopings of 10¹⁷ to 10²¹ per cm³ that give the coefficient the carriers' own sign, and leave the Fermi level within 0.5 eV of the gap.", "Doping only moves the Fermi level in the static crystal's bands, which is crude at 10²¹ per cm³. Phonon drag and polarons are left out, and whether the crystal can be so doped or so heated isn't calculated.", "The remaining notes are on the crystal's structure and ground state.", "r²SCAN puts Cu's and Ag's filled d levels too high, so such a compound's gap is typically 0.6 to 1.1 eV too narrow, and can close."], "caution": "Some of these results are doubtful; see the notes after them.", "structure": {"cell": {"a": 7.569, "b": 7.614, "c": 7.651, "alpha": 89.96, "beta": 60.43, "gamma": 60.32}, "sites": [["Ag", "1a", 0, 0, 0], ["Ag", "1a", 0.0283, 0.1967, 0.6112], ["Ag", "1a", 0.2842, 0.7417, 0.5503], ["Ag", "1a", 0.3285, 0.9634, 0.1316], ["Ag", "1a", 0.4809, 0.5061, 0.0033], ["Ag", "1a", 0.5205, 0.9855, 0.5415], ["Ag", "1a", 0.6091, 0.344, 0.5738], ["Ag", "1a", 0.6783, 0.0521, 0.8531], ["Ag", "1a", 0.9305, 0.6208, 0.5372], ["Ga", "1a", 0.9487, 0.5071, 0.0472], ["S", "1a", 0.1801, 0.3894, 0.6857], ["S", "1a", 0.2066, 0.3651, 0.154], ["S", "1a", 0.4657, 0.7339, 0.7658], ["S", "1a", 0.6931, 0.3978, 0.1918], ["S", "1a", 0.7125, 0.8688, 0.1458], ["S", "1a", 0.9751, 0.9537, 0.4579]], "relaxed_in": "r²SCAN", "starting_structure": "a guess, made by putting other elements into another crystal's structure, and relaxing or resizing it with learned potentials"}, "values": {"net_doping_per_cm3": [1e+18, 1e+19, 1e+20, 1e+21], "seebeck_coefficient_microvolt_per_K": {"300 K": [-226, -82, -26, null], "600 K": [-264, -149, -53, null], "900 K": [-190, -177, -79, null]}, "seebeck_coefficient_with_scattering_by_density_of_states_microvolt_per_K": {"300 K": [-169, -39, -4, null], "600 K": [-223, -87, -9, null], "900 K": [-163, -116, -19, null]}, "seebeck_coefficient_by_axis_microvolt_per_K": {"best conducting": {"300 K": [-225, -81, -26, null], "600 K": [-265, -148, -53, null], "900 K": [-196, -177, -79, null]}, "second": {"300 K": [-226, -81, -26, null], "600 K": [-262, -148, -52, null], "900 K": [-186, -174, -77, null]}, "third": {"300 K": [-229, -84, -28, null], "600 K": [-264, -153, -55, null], "900 K": [-186, -180, -82, null]}}, "conductivity_over_relaxation_time_1e18_per_ohm_m_s": {"300 K": [0.21, 1.8, 11, null], "600 K": [0.27, 1.6, 10, null], "900 K": [0.99, 1.8, 10, null]}, "conductivity_over_relaxation_time_by_axis_1e18_per_ohm_m_s": {"best conducting": {"300 K": [0.25, 2.1, 12, null], "600 K": [0.32, 1.9, 12, null], "900 K": [1.1, 2.0, 12, null]}, "second": {"300 K": [0.21, 1.8, 10, null], "600 K": [0.28, 1.6, 10, null], "900 K": [1.0, 1.8, 9.8, null]}, "third": {"300 K": [0.17, 1.4, 9.2, null], "600 K": [0.22, 1.3, 9.1, null], "900 K": [0.83, 1.5, 8.8, null]}}, "undoped_seebeck_coefficient_microvolt_per_K": {"300 K": -493, "600 K": -258, "900 K": -188}, "undoped_seebeck_coefficient_with_scattering_by_density_of_states_microvolt_per_K": {"300 K": -573, "600 K": -265, "900 K": -168}, "undoped_seebeck_coefficient_by_axis_microvolt_per_K": {"best conducting": {"300 K": -483, "600 K": -265, "900 K": -195}, "second": {"300 K": -497, "600 K": -255, "900 K": -183}, "third": {"300 K": -503, "600 K": -253, "900 K": -183}}, "undoped_conductivity_over_relaxation_time_1e18_per_ohm_m_s": {"300 K": 0.0018, "600 K": 0.17, "900 K": 0.93}, "undoped_conductivity_over_relaxation_time_by_axis_1e18_per_ohm_m_s": {"best conducting": {"300 K": 0.0022, "600 K": 0.2, "900 K": 1.1}, "second": {"300 K": 0.0018, "600 K": 0.17, "900 K": 0.93}, "third": {"300 K": 0.0014, "600 K": 0.14, "900 K": 0.78}}, "undoped_carriers_of_each_sign_per_cm3": {"300 K": 7600000000000000.0, "600 K": 8.7e+17, "900 K": 5.8e+18}, "fermi_level_above_the_conduction_band_bottom_eV": {"300 K": [0.01, 0.12, 0.42, null], "600 K": [-0.04, 0.1, 0.41, null], "900 K": [0.01, 0.07, 0.39, null]}, "conductivity_mass_in_electron_masses": {"300 K": [0.13, 0.16, 0.27, null], "600 K": [0.16, 0.18, 0.27, null], "900 K": [0.19, 0.2, 0.28, null]}, "seebeck_mass_in_electron_masses": {"300 K": [0.12, 0.13, 0.19, null], "600 K": [0.13, 0.14, 0.19, null], "900 K": [0.15, 0.15, 0.2, null]}, "highest_power_factor_over_relaxation_time_1e10_W_per_m_K2_s": {"300 K": 1.3, "600 K": 3.6, "900 K": 6.7}, "doping_at_that_power_factor_per_cm3": {"300 K": 4e+18, "600 K": 1e+19, "900 K": 4e+19}, "seebeck_coefficient_at_that_power_factor_microvolt_per_K": {"300 K": -136, "600 K": -129, "900 K": -117}, "gap_of_these_bands_eV": 0.36}, "ground_state": {"method": "r²SCAN", "program": "dft", "energy_above_hull_meV_per_atom": 0, "magnetic_order": "none"}, "notes_on_the_results": {"notes": ["The undoped crystal's own electrons and holes change the coefficient by 10 μV/K or more up to 10¹⁸ per cm³ at 600 K and up to 10¹⁹ at 900 K, and the second set's often at heavier doping and lower temperature too. Those values hang on the gap, and on giving electrons and holes the same relaxation time. r²SCAN usually makes a gap too narrow. HSE06 gives these bands a gap of 0.89 eV.", "The bands have a gap of 0.36 eV, against a gap of 0.38 eV without spin–orbit coupling.", "Within 0.3 eV of their bottom, the conduction bands have minima at Γ (one valley).", "A null Seebeck coefficient at one doping is where the Fermi level would lie over 0.5 eV beyond the gap, which wasn't calculated."]}, "run_times": {"this_property": ["r²SCAN+SOC single point with band energies, 5 runs (16 atoms, 4×4×4 k-mesh): from 64 s (bands at 63 k-points) to 3.4 min (bands at 102 k-points) on 16 vCPUs (Intel Xeon), summing to 11 min.", "BoltzTraP2, band interpolation and Boltzmann transport (16 atoms, 18 bands, 356 irreducible k-points): 27 s on 4 vCPUs (AMD EPYC).", "BoltzTraP2, band interpolation and search for valleys (16 atoms, 18 bands, 356 irreducible k-points): 20 s on 4 vCPUs (AMD EPYC).", "Together these used 2.9 vCPU-hours."]}}